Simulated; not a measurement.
{"formula": "Ca8Sb5Br", "space_group": "I-4", "property": "orbital make-up of the electronic states", "method": {"name": "r²SCAN+rVV10, with Löwdin's projections of the states", "program": "our DFT code", "known_error": "In our tests on 61 crystals, our DFT code and VASP agreed within 0.05 eV on a centre and 1 point on a share nine times in ten, but another choice of orbitals often changes a share by 10 to 60% of itself, and typically moves a centre by 0.1 eV, or by 0.3 for an early metal's d and 0.7 for a metal's p."}, "notes": ["Our DFT code projects the states on free atoms' orbitals, made orthogonal by Löwdin's method, and our own script averages over energy, so counts and shares are approximate.", "A shell's centre is the mean energy of the middle 80% of its filled states, over all its element's atoms, and its marks are the means around their 10% and 90% points. Its count includes its share of the bonds, so a formally empty shell has one too.", "Energies are from the valence-band top, and states are counted down to −17 eV. A shell may have gaps between its marks, so its centre is a mean and needn't be a level. Weight in a distant band can pull a mark far out, and the centre too.", "The shares of the highest filled and the lowest empty state are means over any states that are degenerate with them. Those within 0.3 eV can differ, since a flatter band nearby can outweigh that state.", "The rest of the states lies in shells that aren't named, such as most elements' outer s, or in no orbital, as between the atoms. Most metals' empty p shells aren't projected on, so their neighbours' counts and shares take in part of that weight.", "The empty d shell of Ca is projected on for the shares, and not for the counts.", "The d shell of Ca is wide enough to take in part of the neighbours' states, so its weight in the filled states can be too high.", "These states are calculated without spin–orbit coupling, which would split Br 4p and Sb 5p.", "The remaining notes are on the crystal's structure and ground state.", "The gap in r²SCAN+rVV10 is typically 20 to 30% too narrow, by our tests.", "With spin–orbit coupling a gap in r²SCAN+rVV10 is usually too narrow, so it needn't be nearer the real one than the gap without."], "structure": {"cell": {"a": 9.392, "c": 9.484}, "sites": [["Ca", "8g", 0.0717, 0.1714, 0.2979], ["Ca", "8g", 0.0779, 0.3167, 0.931], ["Sb", "2a", 0, 0, 0], ["Sb", "8g", 0.1313, 0.2497, 0.6158], ["Br", "2c", 0, 0.5, 0.25]], "relaxed_in": "r²SCAN+rVV10", "starting_structure": "a guess, made by putting other elements into another crystal's structure, and relaxing or resizing it with learned potentials"}, "values": {"filled_shells": {"Sb 5s": {"electrons_per_atom": 1.8, "centre_eV": -8.53, "lower_mark_eV": -9.0, "upper_mark_eV": -7.5}, "Sb 5p": {"electrons_per_atom": 5.0, "centre_eV": -1.62, "lower_mark_eV": -2.9, "upper_mark_eV": -0.6}, "Br 4p": {"electrons_per_atom": 5.7, "centre_eV": -5.26, "lower_mark_eV": -5.4, "upper_mark_eV": -4.5}}, "shares_within_0.3_eV_of_the_valence_band_top_percent": {"Sb 5p": 73, "Ca 3d": 22, "Br 4p": 1, "the rest": 3}, "shares_within_0.3_eV_of_the_conduction_band_bottom_percent": {"Ca 3d": 77, "Sb 5p": 3, "Sb 5s": 1, "the rest": 19}, "shares_of_the_highest_filled_state_percent": {"Sb 5p": 78, "Ca 3d": 17, "Br 4p": 2, "the rest": 3}, "shares_of_the_lowest_empty_state_percent": {"Ca 3d": 71, "Sb 5s": 6, "the rest": 23}}, "ground_state": {"method": "r²SCAN+rVV10", "program": "our DFT code", "energy_above_hull_meV_per_atom": 6, "magnetic_order": "none"}, "run_times": {"this_property": ["Our DFT code, r²SCAN+rVV10 single point with density of states, 2 runs (14 atoms, 4×4×4 k-mesh, 9×9×9 k-mesh for the density of states): 83 s to 1.7 min each on 16 vCPUs (Intel Xeon).", "Of these, the runs added for the analysis of the shells (methods run: r²SCAN+rVV10) used 28 vCPU-minutes.", "Of these, the runs added for the analysis of the band edges (methods run: r²SCAN+rVV10) used 22 vCPU-minutes.", "A calculation may also rest on runs that weren't added for it."]}}